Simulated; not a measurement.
{"series": "OH replaced by X (9.3 per nm², or 2 for each (1×1) cell of the unreconstructed face), on hydroxylated rutile SnO₂(110), with 4.7 terminal OH and 4.7 bridging OH per nm²", "what_changes": "the halogen X", "about": "These values are gathered from the members' own records, and the series may have further members that aren't given here. A pair of members is compared in the methods that have both. The methods disagree on it if two put it in opposite orders, each by more than any stated margin, and it's otherwise too close to tell if one is within that margin. Signs are counted likewise. A percentage is null where the mean size is within the margin. Agreement between methods doesn't show that they're right.", "quantities": [{"quantity": "the mean energy of OH(surface) + HX(g) → X(surface) + H₂O(g), in eV", "methods_and_checks": ["r²SCAN+rVV10, on the lowest structures that a search on learned potentials and DFT's relaxations found. A mean or a change counts from the starting surface. RPBE, rev-vdW-DF2 and HSE06 are single points on the r²SCAN+rVV10 structures and lattice, and of those only rev-vdW-DF2 has dispersion. The cell keeps the untreated lattice, so a modified layer can be strained. Energies have no zero-point, thermal or spin–orbit terms, and none is a barrier. These values haven't been checked against measurements."], "members": [{"member": "F", "note": "The added atoms lie on the surface, and break none of its back bonds.", "r²SCAN+rVV10": 0.0, "RPBE": -0.11, "rev-vdW-DF2": 0.04, "HSE06": -0.03}, {"member": "Cl", "note": "The added atoms lie on the surface, and break none of its back bonds.", "r²SCAN+rVV10": 0.04, "RPBE": 0.12, "rev-vdW-DF2": 0.03, "HSE06": 0.04}, {"member": "Br", "note": "The added atoms lie on the surface, and break none of its back bonds. Its own record lists a doubt.", "r²SCAN+rVV10": 0.14, "RPBE": 0.27, "rev-vdW-DF2": 0.1, "HSE06": 0.18}], "agreement": {"margin": 0.03, "all methods": {"on_each_member's_sign": {"agree": 1, "disagree": 1, "too_close_to_tell": 1}, "on_each_pair's_order": {"agree": 2, "disagree": 0, "too_close_to_tell": 1}}, "RPBE against r²SCAN+rVV10": {"on_each_member's_sign": {"agree": 2, "disagree": 0, "too_close_to_tell": 1}, "on_each_pair's_order": {"agree": 3, "disagree": 0}, "mean_difference": 0.0333, "mean_absolute_difference_as_percent_of_the_mean_size": 177.8, "mean_absolute_difference_in_changes_between_members_as_percent_of_their_mean_size": 171.4}, "rev-vdW-DF2 against r²SCAN+rVV10": {"on_each_member's_sign": {"agree": 1, "disagree": 0, "too_close_to_tell": 2}, "on_each_pair's_order": {"agree": 2, "disagree": 0, "too_close_to_tell": 1}, "mean_difference": -0.00333, "mean_absolute_difference_as_percent_of_the_mean_size": 50.0, "mean_absolute_difference_in_changes_between_members_as_percent_of_their_mean_size": 57.1}, "HSE06 against r²SCAN+rVV10": {"on_each_member's_sign": {"agree": 2, "disagree": 0, "too_close_to_tell": 1}, "on_each_pair's_order": {"agree": 3, "disagree": 0}, "mean_difference": 0.00333, "mean_absolute_difference_as_percent_of_the_mean_size": 38.9, "mean_absolute_difference_in_changes_between_members_as_percent_of_their_mean_size": 50.0}}}, {"quantity": "the rise of the vacuum level over the slab's inside, in eV", "methods_and_checks": ["r²SCAN+rVV10, on the lowest structures that a search on learned potentials and DFT's relaxations found. A mean or a change counts from the starting surface. RPBE, rev-vdW-DF2 and HSE06 are single points on the r²SCAN+rVV10 structures and lattice, and of those only rev-vdW-DF2 has dispersion. The cell keeps the untreated lattice, so a modified layer can be strained. Energies have no zero-point, thermal or spin–orbit terms, and none is a barrier. These values haven't been checked against measurements."], "members": [{"member": "F", "r²SCAN+rVV10": 2.54, "RPBE": 2.46, "rev-vdW-DF2": 2.48, "HSE06": 2.62}, {"member": "Cl", "r²SCAN+rVV10": 1.24, "RPBE": 1.14, "rev-vdW-DF2": 0.94, "HSE06": 1.22}, {"member": "Br", "note": "Its own record lists a doubt.", "r²SCAN+rVV10": 0.35, "RPBE": 0.29, "rev-vdW-DF2": 0.24, "HSE06": 0.31}], "agreement": {"margin": 0.03, "all methods": {"on_each_member's_sign": {"agree": 3, "disagree": 0}, "on_each_pair's_order": {"agree": 3, "disagree": 0}}, "RPBE against r²SCAN+rVV10": {"on_each_member's_sign": {"agree": 3, "disagree": 0}, "on_each_pair's_order": {"agree": 3, "disagree": 0}, "mean_difference": -0.08, "mean_absolute_difference_as_percent_of_the_mean_size": 5.8, "mean_absolute_difference_in_changes_between_members_as_percent_of_their_mean_size": 1.8}, "rev-vdW-DF2 against r²SCAN+rVV10": {"on_each_member's_sign": {"agree": 3, "disagree": 0}, "on_each_pair's_order": {"agree": 3, "disagree": 0}, "mean_difference": -0.157, "mean_absolute_difference_as_percent_of_the_mean_size": 11.4, "mean_absolute_difference_in_changes_between_members_as_percent_of_their_mean_size": 11.0}, "HSE06 against r²SCAN+rVV10": {"on_each_member's_sign": {"agree": 3, "disagree": 0}, "on_each_pair's_order": {"agree": 3, "disagree": 0}, "mean_difference": 0.00667, "mean_absolute_difference_as_percent_of_the_mean_size": 3.4, "mean_absolute_difference_in_changes_between_members_as_percent_of_their_mean_size": 5.5}}}, {"quantity": "the energy to take off SnX₄(g), in eV", "methods_and_checks": ["r²SCAN+rVV10. Each value is one local removal from the lowest structure that a search found, with ligands from within 5 Å. What stays behind was only relaxed, so a value is an upper bound, and can jump by several eV between members with the atom that was within reach and how well its hole heals. All the methods share those structures, so their agreement doesn't make such a jump a trend in etching. None has been checked against a measurement. RPBE, rev-vdW-DF2 and HSE06 are single points on the r²SCAN+rVV10 structures and lattice, and of those only rev-vdW-DF2 has dispersion. The cell keeps the untreated lattice, so a modified layer can be strained. Energies have no zero-point, thermal or spin–orbit terms, and none is a barrier."], "members": [{"member": "F", "note": "Bonds cut: 4 Sn–O and 4 Sn–F. It had 2 of its 4 ligands, and took 2 from other atoms.", "r²SCAN+rVV10": 7.45, "RPBE": 3.88, "rev-vdW-DF2": 5.96, "HSE06": 6.03}, {"member": "Cl", "note": "Bonds cut: 4 Sn–O and 4 Sn–Cl. It had 2 of its 4 ligands, and took 2 from other atoms.", "r²SCAN+rVV10": 5.08, "RPBE": 0.57, "rev-vdW-DF2": 3.83, "HSE06": 3.28}, {"member": "Br", "note": "Bonds cut: 4 Sn–O and 4 Sn–Br. It had 2 of its 4 ligands, and took 2 from other atoms. Its own record lists a doubt.", "r²SCAN+rVV10": 2.65, "RPBE": -1.94, "rev-vdW-DF2": 1.74, "HSE06": 0.57}], "agreement": {"margin": 0.03, "all methods": {"on_each_member's_sign": {"agree": 2, "disagree": 1}, "on_each_pair's_order": {"agree": 3, "disagree": 0}}, "RPBE against r²SCAN+rVV10": {"on_each_member's_sign": {"agree": 2, "disagree": 1}, "on_each_pair's_order": {"agree": 3, "disagree": 0}, "mean_difference": -4.22, "mean_absolute_difference_as_percent_of_the_mean_size": 83.5, "mean_absolute_difference_in_changes_between_members_as_percent_of_their_mean_size": 21.2}, "rev-vdW-DF2 against r²SCAN+rVV10": {"on_each_member's_sign": {"agree": 3, "disagree": 0}, "on_each_pair's_order": {"agree": 3, "disagree": 0}, "mean_difference": -1.22, "mean_absolute_difference_as_percent_of_the_mean_size": 24.0, "mean_absolute_difference_in_changes_between_members_as_percent_of_their_mean_size": 12.1}, "HSE06 against r²SCAN+rVV10": {"on_each_member's_sign": {"agree": 3, "disagree": 0}, "on_each_pair's_order": {"agree": 3, "disagree": 0}, "mean_difference": -1.77, "mean_absolute_difference_as_percent_of_the_mean_size": 34.9, "mean_absolute_difference_in_changes_between_members_as_percent_of_their_mean_size": 13.8}}}]}